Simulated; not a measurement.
{"series": "Local modes of C_Si in α-quartz SiO₂, by charge", "what_changes": "the charge", "about": "These values are gathered from the members' own records, and the series may have further members that aren't given here. A pair of members is compared in the methods that have both. The methods disagree on it if two put it in opposite orders, each by more than any stated margin, and it's otherwise too close to tell if one is within that margin. Signs are counted likewise. A percentage is null where the mean size is within the margin. Agreement between methods doesn't show that they're right.", "quantities": [{"quantity": "the harmonic wavenumber of the highest local vibrational mode of the defect's light atoms and their neighbours, in cm⁻¹", "methods_and_checks": ["Plane-wave PAW DFT in VASP, by finite displacements, in cells of 64 to 224 sites. Each method relaxes the defect itself, on one fixed lattice. A mode counts as local only outside the host's phonon bands, so a defect with none may still vibrate faster than one whose mode lies in a gap between them. Another method's value is for the mode that is highest in r²SCAN, though it may not be that method's own highest. It's r²SCAN's value times their ratio, which may be from a smaller cell or fewer k-points. A small v is a vacancy. For modes of heavier atoms, r²SCAN passed a check against 45 measured lines in semiconductors, with none in an oxide. It found no mode for one. Its harmonic values of the rest were 2.0% off on average and 9% at worst, and its changes between defects in one host were 8% off, with the right sign in 269 of the 270 that were over 3%. HSE06 was about 2% off, and PBEsol and RPBE 3 to 4% too low."], "members": [{"member": "0", "note": "In r²SCAN it lies in the gap between the host's phonon bands, from 861 to 1062 cm⁻¹. The light atom with the largest share is C (41%), which is nearest to O at 1.38 Å and O at 1.38 Å.", "r²SCAN": 1028.0, "HSE06": 1061.0, "PBEsol": 1013.0, "RPBE": 982.0}, {"member": "+1", "note": "In r²SCAN it lies 25% above the host's phonon bands. The light atom with the largest share is C (67%), which is nearest to O at 1.27 Å and O at 1.28 Å.", "r²SCAN": 1531.0, "HSE06": 1574.0, "PBEsol": 1512.0, "RPBE": 1475.0}], "agreement": {"margin": 10.0, "all methods": {"on_each_member's_sign": {"agree": 2, "disagree": 0}, "on_each_pair's_order": {"agree": 1, "disagree": 0}}, "HSE06 against r²SCAN": {"on_each_member's_sign": {"agree": 2, "disagree": 0}, "on_each_pair's_order": {"agree": 1, "disagree": 0}, "mean_difference": 38.0, "mean_absolute_difference_as_percent_of_the_mean_size": 3.0, "mean_absolute_difference_in_changes_between_members_as_percent_of_their_mean_size": 2.0}, "PBEsol against r²SCAN": {"on_each_member's_sign": {"agree": 2, "disagree": 0}, "on_each_pair's_order": {"agree": 1, "disagree": 0}, "mean_difference": -17.0, "mean_absolute_difference_as_percent_of_the_mean_size": 1.3, "mean_absolute_difference_in_changes_between_members_as_percent_of_their_mean_size": 0.8}, "RPBE against r²SCAN": {"on_each_member's_sign": {"agree": 2, "disagree": 0}, "on_each_pair's_order": {"agree": 1, "disagree": 0}, "mean_difference": -51.0, "mean_absolute_difference_as_percent_of_the_mean_size": 4.0, "mean_absolute_difference_in_changes_between_members_as_percent_of_their_mean_size": 2.0}}}]}